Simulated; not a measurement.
{"material": "amorphous Si₇₅Ta₁₆Ti₉ oxynitride with 39% N", "family": "silicate, aluminate and oxynitride glasses", "design": {"Al": 0, "Mg": 0, "Sr": 0, "La": 0, "Y": 0, "Sc": 0, "Ta": 16, "Ti": 9, "nitrogen": 39}, "nominal_atomic_percent": {"Si": 27.37, "Ta": 5.84, "Ti": 3.28, "O": 38.74, "N": 24.77}, "method": "One small cell of this glass, which a learned potential quenched from the melt. r²SCAN in the DFT code relaxed the atoms without spin, in a cell whose volume the potential had set, and HSE06 was run on the result. A gap lies between a cell's highest filled and lowest empty levels at Γ, so tail and defect states count. The formation energy is from the elements' crystals and O₂ and N₂ molecules, with no correction. The quench is many orders of magnitude faster than any real melt's, and the glass has no hydrogen or pores, so a deposited film may be denser or lighter. This composition may crystallise, unmix or lose nitrogen when it is really melted.", "check_against_measurements": "None of these values has been checked against measurements.", "atoms_in_the_cell": {"N": 19, "O": 30, "Si": 21, "Ta": 5, "Ti": 2}, "shows_crystalline_order": false, "formation_energy_ev_per_atom": -2.075, "r2scan_gap_ev": 2.163, "hse06_gap_ev": 3.105, "relaxation": {"converged": true, "steps": 8, "energy_change_ev": -0.302, "largest_force_left_ev_per_angstrom": 0.028}, "structure_from_the_learned_potential": {"cubic_cell_side_angstrom": 10.115, "positions_angstrom": {"N": [[1.804, 7.814, 9.531], [0.128, 6.364, 4.5], [4.564, 1.835, 1.571], [3.555, 4.497, 0.894], [0.757, 5.15, 9.94], [3.331, 9.735, 4.528], [9.612, 2.626, 3.119], [4.445, 3.908, 3.547], [2.792, 5.585, 5.609], [0.521, 6.073, 7.299], [5.973, 1.308, 7.392], [3.162, 2.339, 6.49], [1.102, 0.552, 5.998], [4.981, 9.315, 1.985], [9.439, 0.262, 1.352], [3.068, 6.055, 8.321], [3.242, 9.632, 7.441], [6.912, 2.072, 3.09], [1.706, 4.479, 2.603]], "O": [[1.76, 8.016, 5.929], [8.39, 3.355, 6.08], [8.204, 7.538, 3.843], [7.358, 9.43, 8.459], [8.732, 4.519, 8.377], [2.12, 9.528, 1.651], [0.033, 7.643, 1.945], [1.962, 2.682, 0.421], [8.597, 0.861, 5.167], [0.506, 2.812, 7.419], [6.743, 1.019, 0.159], [4.928, 4.696, 6.545], [9.157, 8.861, 6.557], [3.824, 6.613, 2.524], [1.309, 3.25, 5.003], [7.809, 5.044, 3.515], [9.072, 3.129, 0.405], [4.729, 7.512, 0.089], [8.291, 5.56, 0.831], [8.078, 5.901, 6.113], [4.437, 10.072, 9.563], [8.395, 1.835, 8.369], [8.453, 7.118, 8.442], [9.862, 9.303, 9.071], [2.157, 1.8, 3.067], [6.334, 6.789, 2.027], [4.71, 7.406, 7.146], [4.219, 2.608, 9.121], [6.269, 4.124, 1.592], [0.105, 9.191, 4.097]], "Si": [[9.246, 4.644, 10.052], [1.478, 6.276, 8.78], [3.458, 4.989, 2.549], [1.492, 2.186, 6.26], [4.939, 7.575, 1.711], [5.293, 0.386, 0.775], [9.773, 9.93, 5.483], [8.961, 5.978, 7.448], [1.31, 6.462, 5.773], [3.961, 5.977, 6.893], [7.166, 5.424, 2.006], [9.025, 3.012, 7.502], [2.441, 9.498, 5.936], [5.565, 2.983, 2.564], [8.515, 6.104, 4.571], [1.138, 3.035, 3.377], [1.802, 4.286, 0.877], [7.078, 0.902, 8.56], [9.812, 7.763, 3.515], [3.622, 2.853, 0.452], [8.737, 8.703, 8.121]], "Ta": [[3.638, 8.057, 8.734], [3.3, 0.274, 2.829], [4.198, 1.237, 7.78], [8.525, 1.804, 1.657], [0.559, 8.982, 0.701]], "Ti": [[3.715, 3.911, 5.411], [8.23, 2.463, 4.44]]}}, "structure_relaxed_by_dft": {"cubic_cell_side_angstrom": 10.115, "positions_angstrom": {"N": [[1.779, 7.823, 9.506], [0.127, 6.396, 4.495], [4.582, 1.86, 1.596], [3.562, 4.555, 0.897], [0.763, 5.155, 9.946], [3.309, 9.706, 4.491], [9.583, 2.615, 3.128], [4.462, 3.916, 3.551], [2.809, 5.58, 5.629], [0.509, 6.084, 7.278], [5.929, 1.287, 7.353], [3.146, 2.362, 6.506], [1.129, 0.524, 6.007], [4.978, 9.333, 1.996], [9.47, 0.29, 1.352], [3.062, 6.06, 8.329], [3.28, 9.614, 7.429], [6.941, 2.039, 3.115], [1.714, 4.463, 2.604]], "O": [[1.777, 7.999, 5.901], [8.349, 3.386, 6.078], [8.209, 7.533, 3.777], [7.321, 9.428, 8.4], [8.725, 4.525, 8.378], [2.117, 9.59, 1.588], [0.061, 7.65, 1.924], [2.016, 2.699, 0.402], [8.631, 0.867, 5.241], [0.463, 2.771, 7.416], [6.736, 1.0, 0.151], [4.916, 4.644, 6.556], [9.184, 8.829, 6.566], [3.813, 6.641, 2.565], [1.267, 3.257, 5.021], [7.797, 5.05, 3.515], [9.159, 3.112, 0.388], [4.696, 7.532, 0.111], [8.314, 5.549, 0.852], [8.058, 5.949, 6.081], [4.4, 0.025, 9.574], [8.336, 1.834, 8.355], [8.421, 7.107, 8.427], [9.796, 9.278, 9.113], [2.139, 1.797, 3.096], [6.308, 6.765, 2.008], [4.751, 7.339, 7.186], [4.297, 2.658, 9.153], [6.325, 4.075, 1.595], [0.09, 9.206, 4.092]], "Si": [[9.264, 4.638, 10.05], [1.474, 6.283, 8.77], [3.478, 5.007, 2.564], [1.483, 2.168, 6.266], [4.92, 7.59, 1.715], [5.274, 0.397, 0.785], [9.799, 9.912, 5.507], [8.952, 5.983, 7.418], [1.318, 6.452, 5.76], [3.969, 5.944, 6.922], [7.157, 5.413, 2.002], [8.989, 2.999, 7.484], [2.472, 9.473, 5.942], [5.588, 2.971, 2.6], [8.518, 6.118, 4.542], [1.128, 3.033, 3.399], [1.823, 4.287, 0.876], [7.019, 0.889, 8.529], [9.814, 7.778, 3.503], [3.672, 2.903, 0.461], [8.712, 8.695, 8.115]], "Ta": [[3.647, 8.055, 8.71], [3.306, 0.287, 2.839], [4.178, 1.26, 7.829], [8.513, 1.795, 1.622], [0.599, 8.972, 0.686]], "Ti": [[3.711, 3.901, 5.424], [8.227, 2.435, 4.454]]}}, "run_times": ["a learned potential's quench at 7 K/ps in LAMMPS, 4 melts to a run, 4 runs (400 to 403 atoms): 3,741 to 3,841 s each on 4 vCPUs (AMD EPYC).", "a learned potential's quench of 6 small cells in LAMMPS (77 atoms): 201 s on 4 vCPUs (AMD EPYC).", "r²SCAN relaxation, 6 runs (77 to 82 atoms): 40 to 64 s each on 16 vCPUs (Intel Xeon).", "r²SCAN single point, 6 runs (77 to 82 atoms): 7 to 13 s each on 16 vCPUs (AMD EPYC, Intel Xeon).", "HSE06 single point, 6 runs (77 to 82 atoms): 18 to 29 s each on 16 vCPUs (Intel Xeon)."]}